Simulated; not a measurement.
{"reaction": "Pt(CH3)2 + CH3CH2I → Pt(C2H5)(CH3)2I", "what": "Oxidative addition in the gas: the metal inserts into the C–I bond of CH3CH2I.", "about": "One reaction of two uncharged molecules in the gas. The first is a precursor for atomic layer or chemical vapour deposition, a fragment of one or the product of its earlier exchanges, and the other a co-reactant, etchant, by-product or radical that it may meet. Such reactions run where doses overlap, and are only analogues of those on a surface. The reaction was listed by rule, so the same pair may react faster in another way, and its molecules may never have been made. Each is taken as a monomer, though some, such as BH3 and many of Al's, dimerise. Formulas show which atoms are joined, and no multiple bonds.", "method": {"program": "PySCF 2.15.1, in Gaussian basis sets with density fitting. Elements beyond Kr have scalar-relativistic core potentials, and lighter ones no relativity.", "search": "The learned potential OrbMol-v2 searched each molecule's shapes, conformers and spins. It sought the path from random guesses with the bonds half made, and by drawing the free molecules together, and followed each saddle down on both sides. Isomers of one complex are taken to interconvert freely.", "structures": "The lowest few forms of each molecule and the lowest path's saddles were relaxed in ωB97X-D3(BJ), in def2-TZVP with def2-SVP on C and H. So were that path's intermediates, and the reactants' complex and the deepest one where the potential binds them by over 34 kJ/mol, in one whole spin. That functional also gave the harmonic vibrations (by finite differences), the dipoles, the Mayer bond orders and the Hirshfeld charges, whose free atoms are spherical, spin-restricted Hartree–Fock ones.", "energies": "Single points on those structures in def2-TZVPD, with no counterpoise correction. ωB97M-V is the main method, and each molecule has the spin that is lowest in it. Open shells are unrestricted, and so is a singlet saddle, pair's complex or molecule with a partly filled d shell, where ωB97X-D3(BJ) finds that lower. Those states were tested for stability only in that functional, from which the others start. The d⁰ molecules of Cr, Ru and Os were tested too, unless a doubt says otherwise, but are taken as open shells only where all four functionals prefer that by 8 kJ/mol or more, since exact exchange favours it. Other singlet molecules are restricted and untested. r²SCAN has no exact exchange, and usually puts barriers too low. Spin–orbit coupling is left out, but for the levels of free O, OH and halogen atoms, which are from separate first-order PBE0 runs in our DFT code.", "CCSD(T)": "On restricted Hartree–Fock orbitals with a frozen core, in def2-TZVPP, plus MP2's change on going to def2-QZVPP. It isn't extrapolated to a complete basis. Transition metals' outer s and p shells, and the d shells of Ga to Br and In to I, are correlated in these valence bases with no counterpoise correction, which overbinds their saddles and complexes (by up to 26 kJ/mol, or 39%, in a few tests in MP2).", "thermal_terms": "Ideal gases at 1 bar, of rigid rotors with unscaled harmonic vibrations, each in one conformer. The entropy of modes under about 100 cm⁻¹ is damped by Grimme's formula. All the methods share these terms.", "rates": "Transition-state theory from the free reactants over each saddle, with Eckart's tunnelling. That is in series with their meeting, as hard spheres 5 Å across, and with the products' parting, by detailed balance with such a meeting (or for a single product, with its falling apart at kT/h). They're forward rates, in the limit of high pressure, with any complex in a steady state. An error of 10 kJ/mol changes one eightfold at 300 °C. The shared entropies' error can be tenfold too, and isn't in the spread."}, "known_errors": ["Against measurements on small molecules, ωB97M-V missed three of our five marks. Its reaction enthalpies are off by 7 kJ/mol on average (8%) in 27 cases with no transition metal, which passed, and by 20 (24%) in 14 with one, which missed. Its 16 rates of abstraction are off threefold on average, which passed. Its 12 other rates are off twentyfold, and their changes between like cases by 106%, which missed. The worst are its only two of transition metals: Ti(NMe2)4 with NH3 is ten million times too slow, for no known reason, and Fe(CO)4 with H2, which changes spin, 20,000 times too fast. Its 20 activation energies are off by 7 kJ/mol (42%), which missed. In that order CCSD(T), which lacks that Ti case, is off by 6%, 16%, elevenfold, eightfold and 21%. Four more cases have no calculated rate. Nearly all the rates are of silanes and germanes, and none is of Mo, W, Ru, Rh or Ir, nor of an exchange between centres, a silylation, an addition to an oxo or a transfer of O.", "In 47 random cases with a rate, most of them small, a separate search from other random starts gave one over ten times higher in 1 (2%), by 300,000 times, and over ten times lower in 2.", "DFT refines only the potential's lowest saddle for a stage, unless that fails. "], "molecules": {"Pt(CH3)2": {"spin": "singlet", "charges_e": ["Pt +0.17"], "dipole_D": 0.38, "symmetry_number": 2}, "CH3CH2I": {"spin": "singlet", "reacting_bonds": ["C–I 2.13 Å, order 1.03"], "charges_e": ["C -0.08"], "dipole_D": 1.91, "symmetry_number": 1}, "Pt(C2H5)(CH3)2I": {"spin": "singlet", "reacting_bonds": ["Pt–C 2.01 Å, order 0.95", "Pt–I 2.61 Å, order 0.78"], "charges_e": ["Pt +0.46"], "dipole_D": 4.68, "symmetry_number": 1}}, "the_parted_bond_in_the_product": "C–I 3.69 Å, order 0.03", "reaction_enthalpy_at_298_K_kJ_mol": {"ωB97M-V": -130.7, "PBE0-D3(BJ)": -138.7, "r²SCAN-D4": -151.8, "CCSD(T)": -145.3, "range": "21.1 kJ/mol, 15% of their mean size", "signs": "agree"}, "of_which_zero_point_kJ_mol": 6.8, "reaction_entropy_at_298_K_J_mol_K": -162.6, "ωB97M-V_reaction_free_energy_at_1_bar_kJ_mol": {"100 °C": -69.1, "200 °C": -51.7, "300 °C": -34.3, "400 °C": -17.0}, "paths": [{"whole_spin": "singlet", "tries": 128, "path": "The lowest found. A lower one may exist.", "stages": [{"saddle_between": "the reactants' complex and the product, by descents in DFT", "imaginary_mode_cm-1": "68i", "enthalpy_over_the_free_reactants_at_298_K_kJ_mol": {"ωB97M-V": -15.4, "PW6B95-D3(BJ)": -19.6, "PBE0-D3(BJ)": -28.0, "r²SCAN-D4": -39.7, "CCSD(T)": -36.1, "range": "24.3 kJ/mol, 88% of their mean size", "signs": "agree"}, "of_which_zero_point_kJ_mol": 2.1, "entropy_at_298_K_J_mol_K": -184.3, "parting": ["C–I 2.53 Å, order 0.54"], "forming": ["Pt–C 2.05 Å, order 0.63", "Pt–I 2.66 Å, order 0.56"], "other_bonds_between_the_two": ["Pt–H 1.84 Å, order 0.24"], "charge_on_the_first_reactants_atoms_e": -0.03, "structure_Å": "Pt 0.00 0.00 0.00; C 0.79 -1.42 -1.25; H 0.54 -1.16 -2.29; H 0.32 -2.39 -1.00; H 1.88 -1.52 -1.15; C 1.96 0.52 0.28; H 1.99 1.41 0.93; H 2.53 -0.29 0.77; H 2.45 0.77 -0.68; C -1.96 -0.06 2.38; H -1.24 -0.86 2.61; H -2.97 -0.49 2.33; H -1.94 0.67 3.20; C -1.61 0.64 1.09; H -0.61 1.27 1.19; H -2.36 1.37 0.77; I -2.40 -0.80 -0.82"}], "lowest_complexes_found": [{"what": "the reactants' complex", "enthalpy_over_the_free_reactants_at_298_K_kJ_mol": {"ωB97M-V": -68.6, "PW6B95-D3(BJ)": -65.9, "PBE0-D3(BJ)": -72.1, "r²SCAN-D4": -69.2, "range": "6.2 kJ/mol, 9% of their mean size", "signs": "agree"}, "entropy_at_298_K_J_mol_K": -153.2, "parting": ["C–I 2.13 Å, order 1.00"], "forming": ["Pt–C 3.65 Å, order 0.00", "Pt–I 2.64 Å, order 0.45"], "charge_on_the_first_reactants_atoms_e": -0.18}]}], "rates": {"°C": [100, 200, 300, 400], "log10_rate_constant_cm3_per_molecule_and_s": {"ωB97M-V": [-13.9, -14.2, -14.3, -14.4], "PBE0-D3(BJ)": [-12.2, -12.8, -13.2, -13.4], "r²SCAN-D4": [-10.6, -11.5, -12.1, -12.5], "CCSD(T)": [-11.0, -11.9, -12.5, -12.8], "range": [3.3, 2.7, 2.2, 1.9]}, "ωB97M-V_log10_chance_per_collision": [-4.3, -4.6, -4.8, -4.9], "ωB97M-V_limited_at_300_°C_by": "a saddle", "ωB97M-V_tunnelling_factor_at_the_highest_saddle": [1.0, 1.0, 1.0, 1.0]}, "doubts": ["A single product has to lose its energy in collisions, so at a reactor's low pressure the rate can be far lower, or the product may fall apart in another way.", "Only side-on paths were sought, and none by attack on the carbon's back or by radicals.", "Some of these results are doubtful; see the notes after them."], "notes_on_the_results": {"doubts": ["Pt(C2H5)(CH3)2I didn't converge in PW6B95-D3(BJ).", "Its highest saddle lies below the free reactants in electronic energy, where transition-state theory overstates the rate. No barrier was sought on the way into the complex before it."]}, "run_times": ["search over shapes, conformers and spins, with the learned potential OrbMol-v2, 3 runs (8 to 17 atoms): 16 to 84 s each on 4 vCPUs (AMD EPYC, Intel Xeon).", "ωB97X-D3(BJ) relaxations and vibrations, and single points in four functionals, in PySCF, 2 runs (9 to 17 atoms): 113 to 2,052 s each on 8 vCPUs (AMD EPYC).", "ωB97X-D3(BJ) relaxations and vibrations, and single points in four functionals, in PySCF (8 atoms): 100 s on 4 vCPUs (AMD EPYC).", "search for a reaction's path, with the learned potential OrbMol-v2, 2 runs (17 atoms): 441 to 471 s each on 16 vCPUs (AMD EPYC).", "ωB97X-D3(BJ) saddle search and vibrations, and single points in four functionals, in PySCF (17 atoms): 2,193 s on 8 vCPUs (AMD EPYC).", "ωB97X-D3(BJ) relaxation of a complex, its vibrations, and single points in four functionals, in PySCF (17 atoms): 737 s on 8 vCPUs (AMD EPYC).", "CCSD(T) in a triple-zeta basis, and MP2 in that and a quadruple-zeta one, in PySCF, 2 runs (17 atoms): 2,595 to 3,106 s each on 32 vCPUs (AMD EPYC, Intel Xeon).", "CCSD(T) in a triple-zeta basis, and MP2 in that and a quadruple-zeta one, in PySCF, 2 runs (8 to 9 atoms): 102 to 255 s each on 8 vCPUs (AMD EPYC, Intel Xeon)."]}